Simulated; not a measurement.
{"formula": "YAuOSe", "space_group": "P4/nmm", "property": "effective masses", "method": {"name": "r²SCAN without spin–orbit coupling or phonons, as the bare bands' conductivity masses, averaged over each edge's carriers at 300 K", "program": "The DFT code and BoltzTraP2 26.3.1", "known_error": "In our tests against HSE06 with spin–orbit coupling, r²SCAN's mean masses were 8% off for the electrons of 12 semiconductors and 13% off for the holes of nine, which were mostly too light."}, "notes": ["A carrier's mass is the harmonic mean over directions.", "The distance to the next band is the least at one k-point, among the states within 0.1 eV of the edge.", "Spin–orbit coupling on its heavy atoms can change the masses markedly."], "caution": "The crystal's structure or ground state is in some doubt; see the notes after the results.", "values": {"electron_mass_mₑ": 0.25, "electron_masses_by_direction_mₑ": {"in the ab plane": 0.24, "along c": 0.26}, "electron_density_of_states_mass_mₑ": 0.23, "effective_density_of_conduction_states_at_300_K_per_cm3": 2.7e+18, "conduction_bottom_at": "Γ", "distance_to_the_next_conduction_band_eV": 2.55, "hole_mass_mₑ": 0.71, "hole_masses_by_direction_mₑ": {"in the ab plane": 0.57, "along c": 1.4}, "hole_density_of_states_mass_mₑ": 2.5, "effective_density_of_valence_states_at_300_K_per_cm3": 9.7e+19, "valence_top_at": "Γ", "distance_to_the_next_valence_band_eV": 0.0}, "structure": {"origin_choice": 2, "cell": {"a": 3.916, "c": 9.56}, "sites": [["Y", "2c", 0.25, 0.25, 0.3843], ["Au", "2a", 0.75, 0.25, 0], ["O", "2b", 0.75, 0.25, 0.5], ["Se", "2c", 0.25, 0.25, 0.7837]], "relaxed_in": "r²SCAN", "starting_structure": "a guess, made by putting other elements into a known structure and scaling its cell"}, "ground_state": {"method": "r²SCAN", "program": "dft", "energy_above_hull_meV_per_atom": 162, "magnetic_order": "none"}, "notes_on_the_results": {"notes": ["Two bands meet at the valence top.", "The remaining notes are on the crystal's structure and ground state.", "In our tests on compounds of Rh, Ir, Pd, Pt or Au with oxygen or a halogen, so narrow a gap in r²SCAN was typically 45 to 65% narrower than HSE06's, which may itself be too wide."]}, "run_times": {"this_property": ["r²SCAN single point with band energies, 3 runs (8 atoms, 144 k-points): from 11 s (bands at 1 k-point) to 23 s (bands at 139 k-points) on 4 vCPUs (AMD EPYC), summing to 48 s.", "r²SCAN single point with band energies, 4 runs (8 atoms, 144 k-points): from 9 s (bands at 253 k-points) to 15 s (bands at 320 k-points) on 16 vCPUs (AMD EPYC), summing to 43 s.", "BoltzTraP2, band interpolation and Boltzmann transport (8 atoms, 4 bands, 666 irreducible k-points): 24 s on 4 vCPUs (Intel Xeon).", "Together these used 16 vCPU-minutes."]}}